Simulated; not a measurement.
{"series": "Adsorption of F on hydroxylated (0001) faces of semiconductors", "what_changes": "the compound", "about": "These values are gathered from the members' own records, and the series may have further members that aren't given here. A pair of members is compared in the methods that have both. The methods disagree on it if two put it in opposite orders, each by more than any stated margin, and it's otherwise too close to tell if one is within that margin. Signs are counted likewise. A percentage is null where the mean size is within the margin. Agreement between methods doesn't show that they're right.", "quantities": [{"quantity": "adsorption energy, in eV", "methods_and_checks": ["Plane-wave PAW DFT, with one adsorbate in a periodic slab's cell. A learned potential proposed the poses, r²SCAN+rVV10 relaxed the best, and the other functionals took its lowest structure, which they relaxed again on metals and left as it was elsewhere, so another form may be lower in them. Each value is for the lowest structure found in which the adsorbate stays whole, counted from the clean slab and the free adsorbate, and is negative for binding. A member that reacted in every start, or in effect in its lowest structure, is missing. Reactions weren't searched for and no barrier was calculated, so a member with no remark on a lower product may be only metastable too. Members can also differ in their cell, as each one's coverage shows, and unlike surfaces in their slab's thickness and in how fully they're ended."], "members": [{"member": "4H-SiC(0001), with one OH on each top Si atom", "note": "1.0 per nm²; hydrogen-bonded; on a denser k-mesh than usual; this state may have a partly filled band, so its energy may depend more than usual on the coverage; its class is unchecked against measurements; its own record has a doubt", "r²SCAN+rVV10": -1.81, "rev-vdW-DF2": -2.22, "RPBE-D3": -1.79}, {"member": "AlN(0001), with OH on three in four of the top Al atoms and H₂O on the rest", "note": "1.0 per nm²; F bonded to the surface's Al at 1.72 Å, hydrogen-bonded, with 1 Al–N and 3 O–H bonds of the slab opened; counted from a metastable form of the clean slab; its class is unchecked against measurements", "r²SCAN+rVV10": -2.17, "rev-vdW-DF2": -2.21, "RPBE-D3": -1.68, "HSE06-D3": -1.77, "ωB97M-V": -1.76}, {"member": "GaN(0001), with OH on three in four of the top Ga atoms and H₂O on the rest", "note": "1.0 per nm²; F bonded to the surface's Ga at 1.88 Å, hydrogen-bonded, with 1 Ga–N bond of the slab opened; counted from a metastable form of the clean slab; its class is unchecked against measurements", "r²SCAN+rVV10": -1.99, "rev-vdW-DF2": -1.98, "RPBE-D3": -1.47, "HSE06-D3": -1.5, "ωB97M-V": -1.53}, {"member": "hydroxylated wurtzite ZnO(0001), with 5.6 bridging OH per nm²", "note": "0.9 per nm²; F bonded to the surface's Zn at 2.14 Å; on a denser k-mesh than usual; this state may have a partly filled band, so its energy may depend more than usual on the coverage; its class is unchecked against measurements; its own record has a doubt", "r²SCAN+rVV10": -3.02, "rev-vdW-DF2": -3.23, "RPBE-D3": -2.95}], "agreement": {"margin": 0.05, "all methods": {"on_each_member's_sign": {"agree": 4, "disagree": 0}, "on_each_pair's_order": {"agree": 4, "disagree": 2}}, "rev-vdW-DF2 against r²SCAN+rVV10": {"on_each_member's_sign": {"agree": 4, "disagree": 0}, "on_each_pair's_order": {"agree": 4, "disagree": 1, "too_close_to_tell": 1}, "mean_difference": -0.163, "mean_absolute_difference_as_percent_of_the_mean_size": 7.5, "mean_absolute_difference_in_changes_between_members_as_percent_of_their_mean_size": 37.5}, "RPBE-D3 against r²SCAN+rVV10": {"on_each_member's_sign": {"agree": 4, "disagree": 0}, "on_each_pair's_order": {"agree": 4, "disagree": 2}, "mean_difference": 0.275, "mean_absolute_difference_as_percent_of_the_mean_size": 12.2, "mean_absolute_difference_in_changes_between_members_as_percent_of_their_mean_size": 50.4}, "HSE06-D3 against r²SCAN+rVV10": {"on_each_member's_sign": {"agree": 2, "disagree": 0}, "on_each_pair's_order": {"agree": 1, "disagree": 0}, "mean_difference": 0.445, "mean_absolute_difference_as_percent_of_the_mean_size": 21.4, "mean_absolute_difference_in_changes_between_members_as_percent_of_their_mean_size": 50.0}, "ωB97M-V against r²SCAN+rVV10": {"on_each_member's_sign": {"agree": 2, "disagree": 0}, "on_each_pair's_order": {"agree": 1, "disagree": 0}, "mean_difference": 0.435, "mean_absolute_difference_as_percent_of_the_mean_size": 20.9, "mean_absolute_difference_in_changes_between_members_as_percent_of_their_mean_size": 27.8}}}]}